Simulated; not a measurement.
{"material": "I4₁md NbAs(001) on F-43m InP(110)", "family": "metals on semiconductors and insulators", "design": {"substrate": "InP", "film": "NbAs", "fit": 1}, "method": "One abrupt interface between two stoichiometric slabs in vacuum, at 0 K, with the film strained to the substrate. The bulk runs that line the slabs up are on that build too, but HSE06's edges are from an earlier one, and keep the places that they have there against the middle of r²SCAN+rVV10's gap. Indices are on the axes of each space group's standard setting. Each crystal was relaxed beforehand in r²SCAN+rVV10 in VASP. The learned potential PET-MAD ranked its faces and endings, and with D3 chose the arrangement, and but for magnetic metals and some other magnets set the film's thinning and inner displacements and each slab's far face, which DFT holds as they are. On earlier builds of our DFT code (PAW, 480 eV, dipole correction), r²SCAN+rVV10 first relaxed up to 6 Å on each side of the interface, and the same atoms of each slab alone, for up to three pairs of endings. The reported pair is the one that then had the highest work of separation less the cost of its two cuts, which is the potential's less what the bare slabs gain in DFT. The (001) of NbAs is cut with its metal outermost. Wherever its bare slab's outer plane isn't yet wholly of As, the method starts that slab again with its outer bilayer slid and turned over, so that each Nb lies over an atom of As in the next bilayer, and each As over one of Nb. The film is then joined to the substrate again. PET-MAD, with D3, tries 48 placings of the two relaxed slabs as rigid bodies, and r²SCAN+rVV10 relaxes the best. That cell ends 0.28 J/m² above the first, so the first is reported. In the reported joined cell, NbAs's outer plane is still wholly of Nb. The other bare slab is the search's own, and may not be its lowest. Band edges are those of the unstrained bulk crystals in HSE06, plus any spin–orbit shift, lined up by the atoms' potentials in each slab's middle, and followed to the interface along any field there. The spin–orbit shifts of InP are from r²SCAN in VASP.", "check_against_measurements": {"summary": "The barriers were compared with published measurements on 249 pairs, whatever face was measured and with a pair's two barriers related by its measured gap, and were 0.45 eV off for electrons and 0.53 for holes (root mean square), with the largest misses on wide gaps. Their differences between two substrates under one metal beat predicting none, though for electrons only narrowly without the gaps of over 5 eV, but those between two metals on one substrate didn't: they were 0.44 eV off against 0.38, though 70% of those measured at 0.2 eV or more had the right sign. The works were compared with those of 62 pairs, mostly from liquid drops on ceramics or glass and then raised by 28% (the median by which the solid metals' calculated surface energies exceed their liquids' measured surface tensions), and were 0.76 J/m² too high on average, most of all on nitrides, SiC and diamond, and their differences were worse than predicting none (1.04 against 0.54 J/m²). The dipole is unchecked. Where two metals' barriers were calculated to differ by 0.65 eV or more, the measured difference was typically a third of that, so a ranking of metals is the calculation's, and may not hold in real contacts. The 25 electron barriers that were calculated at 0.6 eV or less, with 1.5 eV or more for holes, were 0.5 eV too low on average. About a fifth of the library was added after this comparison: most of its magnets, ordered alloys and semimetals, every crystal of over 24 atoms, and those with Pr, Nd or a noble gas. Eleven electron barriers with those metals, seven of them Cr's, were then 0.77 eV off, or 0.43 without Cr on BN, which was 2.2 eV too low. Three more were stopped unfinished.", "properties": {"electron barrier": {"bar": "missed, with an error in a change of substrate of 0.63 eV, against a bar of 0.40 and 1.31 for predicting no change", "least_change_taken_as_resolved": "0.65 eV"}, "hole barrier": {"bar": "missed, with an error in a change of substrate of 0.80 eV, against a bar of 0.40 and 1.71 for predicting no change", "least_change_taken_as_resolved": "0.8 eV"}}, "failed": {"a barrier's change between two metals on one substrate": "an error of 0.44 eV, against a bar of 0.40 and 0.38 for predicting no change", "work of separation": "an error in a change of 1.04 J/m², against a bar of 0.45 and 0.54 for predicting no change"}}, "known_limit": "Against measurements of liquid metals on crystals with a gap, this method's works of separation did worse than predicting no change. They are those of ideal, clean faces, and can be many times the measured ones, above all on diamond, SiC and nitrides. Our DFT code often warns that a k-mesh, which is shifted off Γ, lacks the crystal's symmetry. For 107 bulk crystals with that warning, the HSE06 gaps were within 0.1 eV of VASP's. Its effect on the slabs is untested.", "warnings": ["Nothing tests how far the two crystals would react in time, or whether this interface could be grown. Other faces, endings or oxygen contents can give very different values."], "caution": "Some of these results are doubtful; see the notes after them.", "substrate": {"formula": "InP", "space_group": "F-43m", "lattice_lengths_A": [5.886, 5.886, 5.886], "face": "(110)", "cells_in_the_ending": 1, "outer_planes_before_relaxing": "InP, InP at 2.1 Å", "on_the_relaxed_bare_face": "each element's outermost atom lies at a depth of 0.0 Å for P and 0.7 Å for In", "hse06_gap_eV": 1.38, "r2scan_rvv10_gap_without_spin_orbit_coupling_eV": 1.06, "spin_orbit_coupling_included": true, "bare_ionisation_energy_eV": 5.61, "bare_electron_affinity_eV": 4.23}, "film": {"formula": "NbAs", "space_group": "I4_1md", "lattice_lengths_A": [3.454, 3.454, 11.718], "face": "(001)", "cells_in_the_ending": 1, "outer_planes_before_relaxing": "Nb, As at 1.0 Å, Nb at 2.9 Å", "on_the_relaxed_bare_face": "each element's outermost atom lies at a depth of 0.0 Å for As and 1.0 Å for Nb", "note": "The lattice lengths are the unstrained crystal's, and the bare levels the strained film's.", "bare_work_function_eV": 4.5}, "fit": "6 cells of NbAs(001) on 3 of InP(110), with [010] along [1-1-2], in 73.5 Å² and 114 atoms; the film is strained by +4.4% and −1.6% in the plane and −1.0% along its normal", "values": {"electron_barrier_eV": 0.58, "hole_barrier_eV": 0.81, "work_of_separation_J_per_m2": 0.83, "shortest_distance_across_A": 2.53, "interface_dipole_eV": -0.3}, "standard_errors": {}, "definitions": {"electron_barrier_eV": "The substrate's conduction edge less the Fermi level.", "hole_barrier_eV": "The Fermi level less the substrate's valence edge.", "work_of_separation_J_per_m2": "The energy to part the interface into two relaxed slabs, with the film still strained.", "shortest_distance_across_A": "The shortest distance between an atom of the substrate and one of the film.", "interface_dipole_eV": "How far joining raises the film's levels against the substrate's, from where a common vacuum level puts them."}, "search": ["the learned potential PET-MAD, with D3's dispersion, relaxed 32 placings, and has a work of separation of 2.58 J/m² for this one, against its own bare slabs", "InP ends, before relaxing and in one cell of its face, in InP, InP at 2.1 Å", "NbAs ends, before relaxing and in one cell of its face, in Nb, As at 1.0 Å, Nb at 2.9 Å"], "other_endings": [], "bonding": "shortest distance across 2.53 Å (Nb–P, the film's atom first); contacts within 1.17 times their covalent radii and 0.7 Å of both atoms' shortest: Nb–P 10.9 per nm² at 2.53–2.86 Å, As–P 1.4 per nm² at 2.64 Å, As–In 1.4 per nm² at 2.91 Å, Nb–In 10.9 per nm² at 2.95–3.20 Å", "structure": {"cell_A": [[4.162, 5.886, 0.0], [-8.324, 5.886, 0.0], [0.0, 0.0, 46.08]], "symbols": "In P In P In P In P In P In P In P In P In P In P In P In P In P In P In P In P In P In P In P In P In P In P In P In P In P In P In P In P In P In P In P In P In P As Nb As Nb As Nb As Nb As Nb As Nb As Nb As Nb As Nb As Nb As Nb As Nb As Nb As Nb As Nb As Nb As Nb As Nb As Nb As Nb As Nb As Nb As Nb As Nb", "substrate_atoms": 66, "positions_from_the_learned_potential_A": [[-4.16, 5.47, 7.31], [-2.08, 10.12, 6.65], [-2.08, 8.82, 8.87], [-4.16, 7.35, 8.97], [-4.16, 5.87, 11.06], [-2.08, 10.27, 11.0], [-2.08, 8.83, 13.11], [-4.16, 7.36, 13.11], [-4.16, 5.89, 15.19], [-2.08, 10.3, 15.19], [-2.08, 8.83, 17.27], [-4.16, 7.36, 17.27], [-4.16, 5.89, 19.35], [-2.08, 10.3, 19.35], [-2.08, 8.83, 21.43], [-4.16, 7.36, 21.43], [-4.15, 5.91, 23.52], [-6.21, 4.41, 23.56], [-2.03, 8.93, 25.72], [-4.14, 7.46, 25.55], [-3.76, 6.51, 27.86], [-1.9, 9.68, 28.24], [-4.16, 11.35, 7.31], [2.08, 4.23, 6.65], [-6.24, 8.82, 8.87], [0.0, 1.47, 8.97], [-4.16, 11.75, 11.06], [2.08, 4.38, 11.0], [2.08, 2.94, 13.11], [0.0, 1.47, 13.11], [0.0, 0.0, 15.19], [2.08, 4.41, 15.19], [2.08, 2.94, 17.27], [0.0, 1.47, 17.27], [0.0, 0.0, 19.35], [2.08, 4.41, 19.35], [2.08, 2.94, 21.43], [0.0, 1.47, 21.43], [-8.28, 5.86, 23.46], [2.1, 4.43, 23.52], [2.1, 3.08, 25.69], [0.06, 1.57, 25.41], [0.01, 0.5, 27.68], [2.52, 4.41, 27.86], [-0.0, 5.47, 7.31], [-2.08, 4.23, 6.65], [-2.08, 2.93, 8.87], [0.0, 7.35, 8.97], [0.0, 5.87, 11.06], [-2.08, 4.38, 11.0], [-2.08, 2.94, 13.11], [-0.0, 7.36, 13.11], [0.0, 5.89, 15.19], [-2.08, 4.41, 15.19], [-2.08, 2.94, 17.27], [-0.0, 7.36, 17.27], [0.0, 5.89, 19.35], [-2.08, 4.41, 19.35], [-2.08, 2.94, 21.43], [-0.0, 7.36, 21.43], [-0.05, 5.81, 23.44], [-2.14, 4.36, 23.54], [-2.2, 2.74, 25.54], [-0.14, 7.21, 25.52], [-0.53, 5.8, 27.62], [-2.03, 3.62, 27.9], [-3.32, 10.74, 39.43], [2.58, 4.37, 38.54], [-4.36, 9.27, 36.52], [3.61, 5.84, 35.54], [2.55, 4.37, 33.62], [-3.35, 10.77, 32.76], [-1.93, 9.77, 30.94], [-6.4, 6.15, 29.81], [-0.55, 8.78, 39.43], [-2.97, 8.29, 38.54], [-1.59, 7.31, 36.52], [-1.94, 9.77, 35.54], [-2.98, 8.29, 33.64], [-0.51, 8.76, 32.75], [0.84, 7.79, 30.69], [-3.75, 4.35, 29.76], [2.23, 6.82, 39.43], [-0.2, 6.33, 38.54], [1.19, 5.35, 36.52], [0.84, 7.8, 35.54], [-0.19, 6.31, 33.62], [2.23, 6.83, 32.69], [3.64, 5.84, 30.74], [-0.91, 2.47, 29.85], [-5.4, 7.8, 39.43], [0.49, 1.43, 38.54], [-6.44, 6.33, 36.52], [1.53, 2.9, 35.54], [0.49, 1.45, 33.63], [-5.41, 7.8, 32.7], [-4.02, 6.85, 30.74], [-4.25, 9.33, 29.74], [-2.63, 5.84, 39.43], [-5.06, 5.35, 38.54], [-3.67, 4.37, 36.52], [-4.02, 6.82, 35.54], [-5.05, 5.35, 33.64], [-2.63, 5.86, 32.7], [-1.26, 4.91, 30.71], [-1.62, 7.46, 29.84], [0.14, 3.88, 39.43], [-2.28, 3.39, 38.54], [-0.89, 2.41, 36.52], [-1.24, 4.86, 35.54], [-2.26, 3.4, 33.62], [0.16, 3.87, 32.65], [1.57, 2.81, 30.63], [1.23, 5.3, 29.87]], "relaxed_positions_A": [[-4.16, 5.47, 7.31], [-2.08, 10.12, 6.65], [-2.08, 8.82, 8.87], [-4.16, 7.35, 8.97], [-4.16, 5.87, 11.06], [-2.08, 10.27, 11.0], [-2.08, 8.83, 13.11], [-4.16, 7.36, 13.11], [-4.16, 5.89, 15.19], [-2.08, 10.3, 15.19], [-2.08, 8.83, 17.27], [-4.16, 7.36, 17.27], [-4.16, 5.89, 19.35], [-2.08, 10.3, 19.35], [-2.08, 8.83, 21.43], [-4.16, 7.36, 21.43], [-4.15, 5.91, 23.52], [-6.21, 4.41, 23.55], [-2.03, 8.95, 25.75], [-4.14, 7.49, 25.54], [-4.02, 6.75, 27.94], [-1.91, 9.68, 28.32], [-4.16, 11.35, 7.31], [2.08, 4.23, 6.65], [-6.24, 8.82, 8.87], [0.0, 1.47, 8.97], [-4.16, 11.75, 11.06], [2.08, 4.38, 11.0], [2.08, 2.94, 13.11], [0.0, 1.47, 13.11], [0.0, 0.0, 15.19], [2.08, 4.41, 15.19], [2.08, 2.94, 17.27], [0.0, 1.47, 17.27], [0.0, 0.0, 19.35], [2.08, 4.41, 19.35], [2.08, 2.94, 21.43], [0.0, 1.47, 21.43], [-8.29, 5.85, 23.46], [2.08, 4.45, 23.5], [2.11, 3.1, 25.67], [0.07, 1.57, 25.4], [-0.12, 0.55, 27.68], [2.5, 4.39, 27.88], [-0.0, 5.47, 7.31], [-2.08, 4.23, 6.65], [-2.08, 2.93, 8.87], [0.0, 7.35, 8.97], [0.0, 5.87, 11.06], [-2.08, 4.38, 11.0], [-2.08, 2.94, 13.11], [0.0, 7.36, 13.11], [0.0, 5.89, 15.19], [-2.08, 4.41, 15.19], [-2.08, 2.94, 17.27], [0.0, 7.36, 17.27], [0.0, 5.89, 19.35], [-2.08, 4.41, 19.35], [-2.08, 2.94, 21.43], [0.0, 7.36, 21.43], [-0.07, 5.81, 23.44], [-2.15, 4.34, 23.56], [-2.21, 2.7, 25.54], [-0.16, 7.17, 25.54], [-0.64, 5.76, 27.64], [-2.05, 3.55, 27.93], [-3.28, 10.76, 39.53], [2.61, 4.38, 38.63], [-4.32, 9.29, 36.62], [3.65, 5.86, 35.64], [2.59, 4.39, 33.71], [-3.31, 10.78, 32.83], [-1.9, 9.8, 30.96], [-6.37, 6.22, 29.82], [-0.51, 8.8, 39.53], [-2.94, 8.31, 38.63], [-1.55, 7.33, 36.62], [-1.9, 9.78, 35.64], [-2.94, 8.31, 33.74], [-0.48, 8.78, 32.82], [0.89, 7.82, 30.74], [-3.71, 4.38, 29.78], [2.26, 6.83, 39.53], [-0.16, 6.34, 38.63], [1.23, 5.36, 36.62], [0.88, 7.82, 35.64], [-0.14, 6.33, 33.72], [2.26, 6.85, 32.75], [3.65, 5.85, 30.77], [-0.84, 2.46, 29.86], [-5.37, 7.82, 39.53], [0.53, 1.44, 38.63], [-6.4, 6.35, 36.62], [1.57, 2.91, 35.64], [0.51, 1.46, 33.72], [-5.38, 7.82, 32.78], [-3.97, 6.84, 30.85], [-4.26, 9.3, 29.8], [-2.59, 5.85, 39.53], [-5.02, 5.36, 38.63], [-3.63, 4.38, 36.62], [-3.98, 6.84, 35.64], [-5.01, 5.37, 33.74], [-2.58, 5.86, 32.79], [-1.22, 4.91, 30.76], [-1.58, 7.44, 29.89], [0.18, 3.89, 39.53], [-2.24, 3.4, 38.63], [-0.86, 2.42, 36.62], [-1.2, 4.88, 35.64], [-2.22, 3.4, 33.71], [0.19, 3.89, 32.73], [1.59, 2.86, 30.71], [1.22, 5.33, 29.88]], "largest_force_eV_per_A": 0.038}, "notes_on_the_results": {"warnings": ["The crystals have begun to react or mix, and the values include that. These atoms have lost at least half of their shortest bonds to their own crystal, and are bonded to the other: 1 In of InP (from P to As) and 1 P of InP (from In to As).", "Alone, the slab of NbAs has rearranged, moving an atom of Nb by 2.1 Å. Its bare levels are that slab's, and the work is measured against it.", "The new slab is one more start, and not a search of the face's reconstructions, and the second joined cell is one more placing. A lower joined cell would have a higher work, and could have another line-up and dipole. The comparison with measurements had each search's own bare slabs and joined cell, so it doesn't test a work that is found this way."]}, "run_times": ["structure search with the learned potential PET-MAD and D3 (114 atoms): 206 s on 16 vCPUs (AMD EPYC).", "r²SCAN+rVV10 potentials and edges of a bulk crystal in our DFT code (2 atoms): 13 s on 16 vCPUs (Intel Xeon).", "HSE06 band edges of a bulk crystal in our DFT code (2 atoms): 19 s on 16 vCPUs (Intel Xeon).", "r²SCAN+rVV10 relaxation of a slab in our DFT code, 3 runs (48 to 114 atoms): 38 to 233 s each on 16 vCPUs (AMD EPYC).", "r²SCAN+rVV10 single point of a slab in our DFT code, 3 runs (48 to 114 atoms): 30 to 292 s each on 16 vCPUs (AMD EPYC).", "r²SCAN+rVV10 single point of a slab in our DFT code, 3 runs (66 to 114 atoms): 41 to 692 s each on 16 vCPUs (AMD EPYC, Intel Xeon).", "r²SCAN+rVV10 single point of a slab in our DFT code, 2 runs (48 atoms): 40 to 104 s each on 8 vCPUs (AMD EPYC).", "potentials and band edges of a bulk crystal in our DFT code, in r²SCAN+rVV10 (2 atoms): 8 s on 16 vCPUs (Intel Xeon).", "r²SCAN+rVV10 relaxation of a slab in our DFT code (48 atoms): 58 s on 8 vCPUs (AMD EPYC).", "search of a film's placings with the learned potential PET-MAD and D3 (114 atoms): 64 s on 16 vCPUs (AMD EPYC).", "r²SCAN+rVV10 relaxation of a slab in our DFT code (114 atoms): 272 s on 16 vCPUs (Intel Xeon).", "HSE06 band edges of InP, at listed points and over the zone, in our DFT code (2 atoms): 7 s on 16 vCPUs (AMD EPYC)."]}